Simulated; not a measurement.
{"series": "Ideal strengths of Cr3Si-type Mo3Si", "what_changes": "the load", "about": "These values are gathered from the members' own records, and the series may have further members that aren't given here. A pair of members is compared in the methods that have both. The methods disagree on it if two put it in opposite orders, each by more than any stated margin, and it's otherwise too close to tell if one is within that margin. Signs are counted likewise. A percentage is null where the mean size is within the margin. Agreement between methods doesn't show that they're right.", "quantities": [{"quantity": "the peak stress, in GPa", "methods_and_checks": [{"for": ["tension along [1 0 0]", "tension along [1 1 0]", "tension along [1 1 1]"], "about": "The ideal strength is the first peak of the true stress against the engineering strain, along a path that keeps the cell's periodicity and the symmetry that the load leaves. It is an upper bound for a crystal with no defects, and real ones usually fail far below it. Each functional followed its own path in VASP 6.6.1 (a patched build). On the cases calculated so far, the main method missed its check against published measurements, most of them taken from abstracts or at second hand: the limit in tension should be at least the strength of the best whiskers, nanowires and sheets, and was 2.4 times that at the median of 31 axes. But it was over 10% below in 5, mostly fcc metals along [1 1 0], whose measurements are themselves doubtful. Over all, the order was right in 84% of the pairs whose measurements differ by over 30%."}, {"for": ["shear on (0 0 1) along [0 1 0]", "shear on (0 0 1) along [1 1 0]", "shear on (0 1 1) along [1 0 0]"], "about": "The ideal strength is the first peak of the true stress against the engineering strain, along a path that keeps the cell's periodicity and the symmetry that the load leaves. It is an upper bound for a crystal with no defects, and real ones usually fail far below it. Each functional followed its own path in VASP 6.6.1 (a patched build). On the cases calculated so far, the main method missed its check against published measurements, most of them taken from abstracts or at second hand: a crystal's lowest limit in shear differed from the stress at an indenter's first pop-in by 38% (1.9 GPa) at the median of 22 crystals, and was the higher in 12, and the order was right in 83% of the pairs whose measurements differ by over 30%."}], "members": [{"member": "tension along [1 0 0]", "note": "In r²SCAN the path becomes unstable at about 17.9% strain and 37.2 GPa, which is 93% of its highest stress, by a soft phonon at q = (0.5, 0, 0.5). Beyond that the crystal would leave this path. It may fail there, or turn into a less symmetric form that carries more, which wasn't followed.", "r2SCAN": 39.9, "PBEsol": 41.1, "RPBE": 36.2}, {"member": "tension along [1 1 0]", "note": "In r²SCAN the path becomes unstable at about 19.0% strain and 30.9 GPa, which is 96% of its highest stress, by a soft phonon at Γ. Beyond that the crystal would leave this path. It may fail there, or turn into a less symmetric form that carries more, which wasn't followed.", "r2SCAN": 32.1, "PBEsol": 32.5, "RPBE": 28.8}, {"member": "tension along [1 1 1]", "r2SCAN": 32.8, "PBEsol": 31.8, "RPBE": 28.5}, {"member": "shear on (0 0 1) along [0 1 0]", "note": "In r²SCAN the path becomes unstable at about 28.5% strain and 23.1 GPa, which is 96% of its highest stress, by a soft phonon at Γ. Beyond that the crystal would leave this path. It may fail there, or turn into a less symmetric form that carries more, which wasn't followed.", "r2SCAN": 24.1, "PBEsol": 24.3, "RPBE": 21.5}, {"member": "shear on (0 0 1) along [1 1 0]", "r2SCAN": 22.9, "PBEsol": 22.5, "RPBE": 20.2}, {"member": "shear on (0 1 1) along [1 0 0]", "note": "In r²SCAN the path becomes unstable at about 27.0% strain and 23.8 GPa, which is 98% of its highest stress, by a soft phonon at Γ. Beyond that the crystal would leave this path. It may fail there, or turn into a less symmetric form that carries more, which wasn't followed.", "r2SCAN": 24.2, "PBEsol": 23.5, "RPBE": 21.1}], "agreement": {"margin": 0.2, "all methods": {"on_each_member's_sign": {"agree": 6, "disagree": 0}, "on_each_pair's_order": {"agree": 13, "disagree": 1, "too_close_to_tell": 1}}, "PBEsol against r2SCAN": {"on_each_member's_sign": {"agree": 6, "disagree": 0}, "on_each_pair's_order": {"agree": 13, "disagree": 1, "too_close_to_tell": 1}, "mean_difference": -0.05, "mean_absolute_difference_as_percent_of_the_mean_size": 2.2, "mean_absolute_difference_in_changes_between_members_as_percent_of_their_mean_size": 12.5}, "RPBE against r2SCAN": {"on_each_member's_sign": {"agree": 6, "disagree": 0}, "on_each_pair's_order": {"agree": 13, "disagree": 1, "too_close_to_tell": 1}, "mean_difference": -3.28, "mean_absolute_difference_as_percent_of_the_mean_size": 11.2, "mean_absolute_difference_in_changes_between_members_as_percent_of_their_mean_size": 9.8}}}, {"quantity": "the strain at the peak, in per cent", "methods_and_checks": [{"for": ["tension along [1 0 0]", "tension along [1 1 0]", "tension along [1 1 1]"], "about": "The ideal strength is the first peak of the true stress against the engineering strain, along a path that keeps the cell's periodicity and the symmetry that the load leaves. It is an upper bound for a crystal with no defects, and real ones usually fail far below it. Each functional followed its own path in VASP 6.6.1 (a patched build). On the cases calculated so far, the main method missed its check against published measurements, most of them taken from abstracts or at second hand: the limit in tension should be at least the strength of the best whiskers, nanowires and sheets, and was 2.4 times that at the median of 31 axes. But it was over 10% below in 5, mostly fcc metals along [1 1 0], whose measurements are themselves doubtful. Over all, the order was right in 84% of the pairs whose measurements differ by over 30%."}, {"for": ["shear on (0 0 1) along [0 1 0]", "shear on (0 0 1) along [1 1 0]", "shear on (0 1 1) along [1 0 0]"], "about": "The ideal strength is the first peak of the true stress against the engineering strain, along a path that keeps the cell's periodicity and the symmetry that the load leaves. It is an upper bound for a crystal with no defects, and real ones usually fail far below it. Each functional followed its own path in VASP 6.6.1 (a patched build). On the cases calculated so far, the main method missed its check against published measurements, most of them taken from abstracts or at second hand: a crystal's lowest limit in shear differed from the stress at an indenter's first pop-in by 38% (1.9 GPa) at the median of 22 crystals, and was the higher in 12, and the order was right in 83% of the pairs whose measurements differ by over 30%."}], "members": [{"member": "tension along [1 0 0]", "note": "In r²SCAN the path becomes unstable at about 17.9% strain and 37.2 GPa, which is 93% of its highest stress, by a soft phonon at q = (0.5, 0, 0.5). Beyond that the crystal would leave this path. It may fail there, or turn into a less symmetric form that carries more, which wasn't followed.", "r2SCAN": 32.5, "PBEsol": 32.5, "RPBE": 32.5}, {"member": "tension along [1 1 0]", "note": "In r²SCAN the path becomes unstable at about 19.0% strain and 30.9 GPa, which is 96% of its highest stress, by a soft phonon at Γ. Beyond that the crystal would leave this path. It may fail there, or turn into a less symmetric form that carries more, which wasn't followed.", "r2SCAN": 25.0, "PBEsol": 25.0, "RPBE": 25.0}, {"member": "tension along [1 1 1]", "r2SCAN": 20.0, "PBEsol": 20.0, "RPBE": 20.0}, {"member": "shear on (0 0 1) along [0 1 0]", "note": "In r²SCAN the path becomes unstable at about 28.5% strain and 23.1 GPa, which is 96% of its highest stress, by a soft phonon at Γ. Beyond that the crystal would leave this path. It may fail there, or turn into a less symmetric form that carries more, which wasn't followed.", "r2SCAN": 35.0, "PBEsol": 35.0, "RPBE": 35.0}, {"member": "shear on (0 0 1) along [1 1 0]", "r2SCAN": 28.0, "PBEsol": 28.0, "RPBE": 28.0}, {"member": "shear on (0 1 1) along [1 0 0]", "note": "In r²SCAN the path becomes unstable at about 27.0% strain and 23.8 GPa, which is 98% of its highest stress, by a soft phonon at Γ. Beyond that the crystal would leave this path. It may fail there, or turn into a less symmetric form that carries more, which wasn't followed.", "r2SCAN": 29.7, "PBEsol": 28.0, "RPBE": 28.0}], "agreement": {"margin": 2.0, "all methods": {"on_each_member's_sign": {"agree": 6, "disagree": 0}, "on_each_pair's_order": {"agree": 14, "disagree": 0, "too_close_to_tell": 1}}, "PBEsol against r2SCAN": {"on_each_member's_sign": {"agree": 6, "disagree": 0}, "on_each_pair's_order": {"agree": 14, "disagree": 0, "too_close_to_tell": 1}, "mean_difference": -0.283, "mean_absolute_difference_as_percent_of_the_mean_size": 1.0, "mean_absolute_difference_in_changes_between_members_as_percent_of_their_mean_size": 8.6}, "RPBE against r2SCAN": {"on_each_member's_sign": {"agree": 6, "disagree": 0}, "on_each_pair's_order": {"agree": 14, "disagree": 0, "too_close_to_tell": 1}, "mean_difference": -0.283, "mean_absolute_difference_as_percent_of_the_mean_size": 1.0, "mean_absolute_difference_in_changes_between_members_as_percent_of_their_mean_size": 8.6}}}]}